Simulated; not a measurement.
{"material": "I4/mmm Ba₂ZnN₂(001) on Fm-3m PbS(100)", "family": "junctions of semiconductors and insulators", "design": {"substrate": "PbS", "film": "Ba2ZnN2", "fit": 1}, "method": "One abrupt interface between two stoichiometric slabs in vacuum, at 0 K, with the film strained to the substrate. Indices are on the axes of each space group's standard setting. Each crystal was relaxed beforehand in r²SCAN+rVV10 in VASP. The learned potential PET-MAD ranked its faces and endings, and with D3 chose the arrangement, and but for magnetic metals and some other magnets set the film's thinning and inner displacements and each slab's far face, which DFT holds as they are. r²SCAN+rVV10 in our DFT code (PAW, 480 eV, dipole correction) relaxed up to 6 Å on each side of the interface, and the same atoms of each slab alone, for up to three pairs of endings. The values are those of the pair with the highest work of separation less the cost of its two cuts, which is the potential's less what the bare slabs gain in DFT. Band edges are those of the unstrained bulk crystals in HSE06, plus any spin–orbit shift, lined up by the atoms' potentials in each slab's middle, and followed to the interface along any field there. The spin–orbit shifts of PbS are HSE06's own, on that build. They're how far the whole zone's edges move, against the mean potential, when the coupling is turned on. The spin–orbit shifts of Ba₂ZnN₂ are from r²SCAN in VASP.", "check_against_measurements": {"summary": "The valence offsets were compared with published measurements on 103 pairs, whatever face was measured, and the conduction offsets on 40, many of them derived from measured gaps. They were 0.91 and 0.93 eV off (root mean square). Half of the valence offsets were within 0.38 eV, but 19 missed by over 1 eV, and the worst by 3.9 eV. Sorted afterwards, those with a face that is said to be made neutral by a partly filled plane, or with a warning of a field, did no better than predicting no change, and those with a gap of over 6 eV were about 1.2 eV off. The work and the dipole are unchecked. About a fifth of the library was added after this comparison: most of its magnets, ordered alloys and semimetals, every crystal of over 24 atoms, and those with Pr, Nd or a noble gas.", "properties": {"valence offset": {"bar": "missed, with a mean error in a change of 0.92 eV, against a bar of 0.35 and 1.76 for predicting no change", "least_change_taken_as_resolved": "0.95 eV"}, "conduction offset": {"bar": "missed, with a mean error in a change of 0.70 eV, against a bar of 0.35 and 1.42 for predicting no change", "least_change_taken_as_resolved": "0.95 eV"}}}, "known_limit": "Our DFT code often warns that a k-mesh, which is shifted off Γ, lacks the crystal's symmetry. For 107 bulk crystals with that warning, the HSE06 gaps were within 0.1 eV of VASP's. Its effect on the slabs is untested.", "warnings": ["Nothing tests how far the two crystals would react in time, or whether this interface could be grown. Other faces, endings or oxygen contents can give very different values."], "caution": "Some of these results are doubtful; see the notes after them.", "substrate": {"formula": "PbS", "space_group": "Fm-3m", "lattice_lengths_A": [5.944, 5.944, 5.944], "face": "(100)", "cells_in_the_ending": 1, "outer_planes_before_relaxing": "PbS, PbS at 3.0 Å", "on_the_relaxed_bare_face": "each element's outermost atom lies at a depth of 0.0 Å for Pb and 0.0 Å for S", "hse06_gap_eV": 0.3, "r2scan_rvv10_gap_without_spin_orbit_coupling_eV": 0.59, "spin_orbit_coupling_included": true, "bare_ionisation_energy_eV": 4.4, "bare_electron_affinity_eV": 4.1}, "film": {"formula": "Ba2ZnN2", "space_group": "I4/mmm", "lattice_lengths_A": [4.146, 4.146, 12.914], "face": "(001)", "cells_in_the_ending": 1, "outer_planes_before_relaxing": "BaN, Zn at 2.0 Å", "on_the_relaxed_bare_face": "each element's outermost atom lies at a depth of 0.0 Å for Ba, 0.3 Å for N and 2.1 Å for Zn", "note": "The lattice lengths are the unstrained crystal's, and the bare levels the strained film's.", "hse06_gap_eV": 1.18, "r2scan_rvv10_gap_without_spin_orbit_coupling_eV": 0.67, "spin_orbit_coupling_included": true, "bare_ionisation_energy_eV": 1.82, "bare_electron_affinity_eV": 0.64}, "fit": "1 cell of Ba₂ZnN₂(001) on 1 of PbS(100), with [100] along [011], in 17.7 Å² and 36 atoms; the film is strained by +1.4% and +1.4% in the plane and −0.6% along its normal", "values": {"valence_offset_eV": -0.67, "conduction_offset_eV": 0.21, "work_of_separation_J_per_m2": 1.04, "shortest_distance_across_A": 2.68, "interface_dipole_eV": -3.25, "alignment": "straddling (type I), with the lower conduction edge in PbS and the higher valence edge in PbS"}, "standard_errors": {}, "definitions": {"valence_offset_eV": "The film's valence edge less the substrate's.", "conduction_offset_eV": "The film's conduction edge less the substrate's.", "work_of_separation_J_per_m2": "The energy to part the interface into two relaxed slabs, with the film still strained.", "shortest_distance_across_A": "The shortest distance between an atom of the substrate and one of the film.", "interface_dipole_eV": "How far joining raises the film's levels against the substrate's, from where a common vacuum level puts them."}, "search": ["the learned potential PET-MAD, with D3's dispersion, relaxed 32 placings, and has a work of separation of 1.01 J/m² for this one", "PbS ends, before relaxing and in one cell of its face, in PbS, PbS at 3.0 Å", "Ba₂ZnN₂ ends, before relaxing and in one cell of its face, in BaN, Zn at 2.0 Å"], "other_endings": [], "bonding": "shortest distance across 2.68 Å (N–Pb, the film's atom first); contacts within 1.17 times their covalent radii and 0.7 Å of both atoms' shortest: Ba–S 5.7 per nm² at 2.89 Å", "structure": {"cell_A": [[4.203, 0.0, 0.0], [0.0, 4.203, 0.0], [0.0, 0.0, 60.48]], "symbols": "Pb S Pb S Pb S Pb S Pb S Pb S Pb S Pb S Ba N Zn N Ba Ba N Zn N Ba Ba N Zn N Ba Ba N Zn N Ba", "substrate_atoms": 16, "positions_from_the_learned_potential_A": [[2.11, 2.1, 6.86], [0.01, 0.01, 6.9], [0.0, 4.2, 9.68], [2.11, 2.1, 9.63], [2.1, 2.1, 12.79], [0.0, 0.0, 12.79], [0.0, 0.0, 15.76], [2.1, 2.1, 15.76], [2.1, 2.1, 18.73], [0.0, 0.0, 18.73], [0.0, 0.0, 21.7], [2.1, 2.1, 21.7], [2.1, 2.1, 24.67], [4.2, 0.01, 24.62], [0.0, 0.03, 27.98], [2.11, 2.1, 27.6], [4.16, 0.02, 53.62], [2.06, 2.12, 53.27], [2.05, 2.12, 51.46], [2.04, 2.13, 49.64], [4.15, 0.02, 49.51], [2.05, 2.12, 47.1], [4.15, 0.02, 46.93], [4.15, 0.02, 45.11], [4.15, 0.02, 43.28], [2.05, 2.12, 43.11], [4.15, 0.02, 40.68], [2.05, 2.12, 40.51], [2.05, 2.12, 38.69], [2.05, 2.12, 36.86], [4.15, 0.02, 36.7], [2.05, 2.13, 34.33], [4.13, 0.03, 34.09], [4.18, 0.04, 32.28], [0.03, 0.06, 30.44], [2.09, 2.13, 30.49]], "relaxed_positions_A": [[2.11, 2.1, 6.86], [0.01, 0.01, 6.9], [0.0, 4.2, 9.68], [2.11, 2.1, 9.63], [2.1, 2.1, 12.79], [0.0, 0.0, 12.79], [0.0, 0.0, 15.76], [2.1, 2.1, 15.76], [2.1, 2.1, 18.73], [0.0, 0.0, 18.73], [0.0, 0.0, 21.7], [2.1, 2.1, 21.7], [2.1, 2.11, 24.62], [4.2, 0.0, 24.72], [-0.0, 0.02, 27.82], [2.09, 2.1, 27.54], [4.18, 0.02, 53.67], [2.08, 2.13, 53.31], [2.07, 2.13, 51.5], [2.06, 2.13, 49.69], [4.17, 0.02, 49.56], [2.07, 2.13, 47.14], [4.17, 0.03, 46.98], [4.17, 0.03, 45.15], [4.17, 0.03, 43.32], [2.07, 2.13, 43.16], [4.17, 0.03, 40.73], [2.07, 2.13, 40.56], [2.07, 2.13, 38.73], [2.07, 2.13, 36.91], [4.17, 0.03, 36.74], [2.07, 2.13, 34.32], [4.15, 0.02, 34.14], [4.18, 0.03, 32.32], [0.02, 0.04, 30.5], [2.09, 2.13, 30.43]], "largest_force_eV_per_A": 0.028}, "notes_on_the_results": {"warnings": ["Spin–orbit coupling may close or invert PbS's gap, so its edges may be out by a few tenths of an eV.", "The slab of Ba₂ZnN₂ carries a field, by which its levels are put 0.16 eV lower at the interface than in its middle. The values are less sure for that.", "Alone, the slab of Ba₂ZnN₂ has states deep in its gap, as a face that isn't fully reconstructed does. Its bare levels, the dipole and the work may therefore be far from a real surface's, and so may the line-up where the crystals hardly bond.", "The comparison with measurements had no search of the whole zone, and took every spin–orbit shift from r²SCAN, so it doesn't test how the edges of PbS are found here."]}, "run_times": ["structure search with the learned potential PET-MAD and D3 (36 atoms): 106 s on 16 vCPUs (AMD EPYC).", "r²SCAN+rVV10 potentials and edges of a bulk crystal in our DFT code, 2 runs (2 to 5 atoms): 5 s each on 16 vCPUs (AMD EPYC).", "HSE06 band edges of a bulk crystal in our DFT code, 2 runs (2 to 5 atoms): 8 to 9 s each on 16 vCPUs (AMD EPYC, Intel Xeon).", "r²SCAN+rVV10 relaxation of a slab in our DFT code, 2 runs (20 to 36 atoms): 81 to 1,037 s each on 16 vCPUs (AMD EPYC, Intel Xeon).", "r²SCAN+rVV10 single point of a slab in our DFT code, 2 runs (20 to 36 atoms): 94 to 411 s each on 16 vCPUs (Intel Xeon).", "r²SCAN+rVV10 relaxation of a slab in our DFT code (16 atoms): 15 s on 16 vCPUs (AMD EPYC).", "r²SCAN+rVV10 single point of a slab in our DFT code (16 atoms): 8 s on 16 vCPUs (AMD EPYC).", "HSE06 band edges of PbS, at listed points and over the zone, in our DFT code (2 atoms): 9 s on 16 vCPUs (AMD EPYC).", "HSE06 band edges of PbS over the zone, without and with spin–orbit coupling, each started from r²SCAN, in our DFT code (2 atoms): 54 s on 16 vCPUs (Intel Xeon).", "HSE06 band edges of Ba₂ZnN₂, at listed points and over the zone, in our DFT code (5 atoms): 12 s on 16 vCPUs (AMD EPYC)."]}